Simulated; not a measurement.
{"formula": "KGdCl4", "space_group": "P-1", "property": "magnetic ground state among collinear orders", "method": {"name": "r²SCAN+rVV10", "program": "dft", "known_error": "On compounds whose moments are Gd's in our tests, it told rightly whether a magnet has a net moment or is an antiferromagnet in 74 of 88, and gave a net moment to 14 of the 68 antiferromagnets. Its competing phases and elements may have used any of our builds. Put on one zero, their energies agreed within 0.13 meV per atom in nine of ten, but about one magnetic run in fifty ended in another state."}, "notes": ["The moments are spins alone, and a site's is that within a sphere whose radius is about 0.4 of its atom's shortest bond.", "The gap of a halide in r²SCAN+rVV10 is typically 25 to 35% too narrow, by our tests."], "caution": "Some of these results are doubtful; see the notes after them.", "values": {"magnetic_order": "antiferromagnetic", "kind_of_order_is_decided_in_this_method": false, "net_moment_μB_per_formula_unit": 0.0, "site_moments_μB": {"Gd": [6.95, -6.95]}, "list_of_orders": [{"order": "the ground state's order (spins opposed in all of the Gd–Gd pairs at 4.22 Å, all at 4.40 Å, none at 4.51 Å and all at 7.59 Å)", "energy_meV_per_magnetic_atom": -0.3}, {"order": "spins opposed in all of the Gd–Gd pairs at 4.22 Å, none at 4.40 Å, none at 4.51 Å and all at 7.59 Å", "energy_meV_per_magnetic_atom": -0.3}, {"order": "spins opposed in all of the Gd–Gd pairs at 4.22 Å, all at 4.40 Å, none at 4.51 Å and none at 7.59 Å", "energy_meV_per_magnetic_atom": -0.3}, {"order": "spins opposed in all of the Gd–Gd pairs at 4.22 Å, none at 4.40 Å, none at 4.51 Å and none at 7.59 Å", "energy_meV_per_magnetic_atom": -0.3}, {"order": "parallel spins", "energy_meV_per_magnetic_atom": 0}]}, "structure": {"cell": {"a": 6.476, "b": 6.755, "c": 7.586, "alpha": 89.53, "beta": 91.26, "gamma": 80.59}, "sites": [["K", "2i", 0.2228, 0.2104, 0.0414], ["Gd", "2i", 0.2042, 0.7045, 0.4434], ["Cl", "2i", 0.0767, 0.4977, 0.7245], ["Cl", "2i", 0.101, 0.9924, 0.6968], ["Cl", "2i", 0.3512, 0.7506, 0.1278], ["Cl", "2i", 0.4176, 0.2997, 0.4052]], "relaxed_in": "r²SCAN+rVV10", "starting_structure": "a guess, made by putting other elements into another crystal's structure, and relaxing or resizing it with learned potentials"}, "ground_state": {"method": "r²SCAN+rVV10", "program": "dft", "energy_above_hull_meV_per_atom": 20}, "notes_on_the_results": {"notes": ["By their coarse meshes of k-points, the list's energies can be several meV off.", "The lowest orders that were compared lie within 1 meV per magnetic atom of each other, so in this method the crystal would order only below about 10 K, if at all, unless other pairs of spins couple more strongly.", "Learned potentials relaxed some other structures of this formula and put them higher, and DFT didn't calculate them, so one may still be lower.", "The magnetic order is undecided, since the lowest states are too close to rank with confidence. One of them has a net moment of 7.0 μB per formula unit, and the values are for another. Spins are opposed in all of the Gd–Gd pairs at 4.22 Å and in all at 4.40 Å. The spins form (0 1 −1) layers 2.4 to 2.6 Å apart, two up and two down.", "This is the lowest state found from 16 collinear starts. The list's distances and energies, per Gd, are from rougher runs with fewer k-points, on the structure relaxed from parallel spins. With the full k-points, and relaxed only where that promised a gain, this state lies 0.3 meV per Gd below parallel spins. Relaxing this order promised next to no gain, so its structure is the one to which the parallel start relaxed. In the rougher runs, an opposed order at −0.1 meV per Gd has a gap in r²SCAN+rVV10 that is 0.06 eV wider than parallel spins'. The list leaves out further states, from −0.1 up."]}}